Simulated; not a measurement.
{"reaction": "Ir(EtCp) + H2 → IrH2(EtCp)", "what": "Oxidative addition in the gas: the metal inserts into the H–H bond of H2.", "abbreviations": {"EtCp": "ethylcyclopentadienyl, C7H9"}, "about": "One reaction of two uncharged molecules in the gas. The first is a precursor for atomic layer or chemical vapour deposition, a fragment of one or the product of its earlier exchanges, and the other a co-reactant, etchant, by-product or radical that it may meet. Such reactions run where doses overlap, and are only analogues of those on a surface. The reaction was listed by rule, so the same pair may react faster in another way, and its molecules may never have been made. Each is taken as a monomer, though some, such as BH3 and many of Al's, dimerise. Formulas show which atoms are joined, and no multiple bonds.", "method": {"program": "PySCF 2.15.1, in Gaussian basis sets with density fitting. Elements beyond Kr have scalar-relativistic core potentials, and lighter ones no relativity.", "search": "The learned potential OrbMol-v2 searched each molecule's shapes, conformers and spins. It sought the path from random guesses with the bonds half made, and by drawing the free molecules together, and followed each saddle down on both sides. Isomers of one complex are taken to interconvert freely.", "structures": "The lowest few forms of each molecule and the lowest path's saddles were relaxed in ωB97X-D3(BJ), in def2-TZVP with def2-SVP on C and H. So were that path's intermediates, and the reactants' complex and the deepest one where the potential binds them by over 34 kJ/mol, in one whole spin. That functional also gave the harmonic vibrations (by finite differences), the dipoles, the Mayer bond orders and the Hirshfeld charges, whose free atoms are spherical, spin-restricted Hartree–Fock ones.", "energies": "Single points on those structures in def2-TZVPD, with no counterpoise correction. ωB97M-V is the main method, and each molecule has the spin that is lowest in it. Open shells are unrestricted, and so is a singlet saddle, pair's complex or molecule with a partly filled d shell, where ωB97X-D3(BJ) finds that lower. Those states were tested for stability only in that functional, from which the others start. The d⁰ molecules of Cr, Ru and Os were tested too, unless a doubt says otherwise, but are taken as open shells only where all four functionals prefer that by 8 kJ/mol or more, since exact exchange favours it. Other singlet molecules are restricted and untested. r²SCAN has no exact exchange, and usually puts barriers too low. Spin–orbit coupling is left out, but for the levels of free O, OH and halogen atoms, which are from separate first-order PBE0 runs in our DFT code.", "CCSD(T)": "On restricted Hartree–Fock orbitals with a frozen core, in def2-TZVPP, plus MP2's change on going to def2-QZVPP. It isn't extrapolated to a complete basis. Transition metals' outer s and p shells, and the d shells of Ga to Br and In to I, are correlated in these valence bases with no counterpoise correction, which overbinds their saddles and complexes (by up to 26 kJ/mol, or 39%, in a few tests in MP2).", "thermal_terms": "Ideal gases at 1 bar, of rigid rotors with unscaled harmonic vibrations, each in one conformer. The entropy of modes under about 100 cm⁻¹ is damped by Grimme's formula. All the methods share these terms.", "rates": "Transition-state theory from the free reactants over each saddle, with Eckart's tunnelling. That is in series with their meeting, as hard spheres 5 Å across, and with the products' parting, by detailed balance with such a meeting (or for a single product, with its falling apart at kT/h). They're forward rates, in the limit of high pressure, with any complex in a steady state. An error of 10 kJ/mol changes one eightfold at 300 °C. The shared entropies' error can be tenfold too, and isn't in the spread."}, "known_errors": ["Against measurements on small molecules, ωB97M-V missed three of our five marks. Its reaction enthalpies are off by 7 kJ/mol on average (8%) in 27 cases with no transition metal, which passed, and by 20 (24%) in 14 with one, which missed. Its 16 rates of abstraction are off threefold on average, which passed. Its 12 other rates are off twentyfold, and their changes between like cases by 106%, which missed. The worst are its only two of transition metals: Ti(NMe2)4 with NH3 is ten million times too slow, for no known reason, and Fe(CO)4 with H2, which changes spin, 20,000 times too fast. Its 20 activation energies are off by 7 kJ/mol (42%), which missed. In that order CCSD(T), which lacks that Ti case, is off by 6%, 16%, elevenfold, eightfold and 21%. Four more cases have no calculated rate. Nearly all the rates are of silanes and germanes, and none is of Mo, W, Ru, Rh or Ir, nor of an exchange between centres, a silylation, an addition to an oxo or a transfer of O.", "In 47 random cases with a rate, most of them small, a separate search from other random starts gave one over ten times higher in 1 (2%), by 300,000 times, and over ten times lower in 2.", "DFT refines only the potential's lowest saddle for a stage, unless that fails. "], "molecules": {"Ir(EtCp)": {"spin": "triplet", "other_spins_over_it_kJ_mol": {"singlet": {"ωB97M-V": 31.9, "PW6B95-D3(BJ)": 19.2, "PBE0-D3(BJ)": 24.8, "r²SCAN-D4": 25.7}}, "charges_e": ["Ir +0.04"], "dipole_D": 0.47, "symmetry_number": 1}, "H2": {"spin": "singlet", "reacting_bonds": ["H–H 0.76 Å, order 1.00"], "dipole_D": 0.0, "symmetry_number": 2}, "IrH2(EtCp)": {"spin": "singlet", "reacting_bonds": ["Ir–H 1.61 Å, order 0.93"], "charges_e": ["Ir +0.07"], "dipole_D": 3.31, "symmetry_number": 1}}, "the_parted_bond_in_the_product": "H–H 2.10 Å, order 0.00", "reaction_enthalpy_at_298_K_kJ_mol": {"ωB97M-V": -263.4, "PW6B95-D3(BJ)": -257.4, "PBE0-D3(BJ)": -263.8, "r²SCAN-D4": -261.9, "CCSD(T)": -276.6, "range": "19.2 kJ/mol, 7% of their mean size", "signs": "agree"}, "of_which_zero_point_kJ_mol": 18.7, "reaction_entropy_at_298_K_J_mol_K": -135.7, "ωB97M-V_reaction_free_energy_at_1_bar_kJ_mol": {"100 °C": -212.7, "200 °C": -198.9, "300 °C": -184.9, "400 °C": -170.9}, "paths": [{"whole_spin": "singlet", "tries": 76, "path": "The lowest found. A lower one may exist.", "stages": [{"no_barrier": "On the potential the free reactants can fall together into the product with no barrier. ωB97X-D3(BJ) single points at 25 places on that approach, from +45 to -281 kJ/mol over those molecules in their lowest spins, show none over 4 kJ/mol, though one between two of them wouldn't show, and that functional and basis tend to bind more than ωB97M-V does."}]}, {"whole_spin": "triplet", "tries": 256, "path": "The lowest found, which DFT didn't confirm whole, so it has no rate. A lower one may exist.", "stages": [{"no_saddle_in_DFT": "The potential has one between the reactants' complex and the product. DFT converged one from it, but its descents didn't reach those minima.", "electronic_energy_of_the_potentials_saddle_over_the_free_reactants_kJ_mol": {"ωB97M-V": -1.6, "PW6B95-D3(BJ)": 0.0, "PBE0-D3(BJ)": 5.9, "r²SCAN-D4": 14.5, "range": "16.1 kJ/mol, of values near zero", "signs": "too near zero to tell"}}]}], "rates": {"whole_spin": "singlet", "no_saddle": "The methods enter only by the reaction's free energy, so their agreement says nothing of the rate's error.", "°C": [100, 200, 300, 400], "log10_rate_constant_cm3_per_molecule_and_s": {"hard spheres": [-8.8, -8.8, -8.7, -8.7]}, "ωB97M-V_log10_chance_per_collision": [0.0, 0.0, 0.0, 0.0], "ωB97M-V_limited_at_300_°C_by": "the reactants' meeting, so this is only a ceiling, and the need to line up can make the real rate far lower"}, "doubts": ["A single product has to lose its energy in collisions, so at a reactor's low pressure the rate can be far lower, or the product may fall apart in another way.", "An open 5d shell has strong spin–orbit coupling, which is left out, and can move these energies by tens of kJ/mol.", "Some of these results are doubtful; see the notes after them."], "notes_on_the_results": {"doubts": ["The rate is the singlet path's, which the reactants in their lowest spins can reach only by a change of spin. That crossing wasn't calculated, and can make it far slower."]}, "run_times": ["search over shapes, conformers and spins, with the learned potential OrbMol-v2, 3 runs (2 to 19 atoms): 12 to 143 s each on 4 vCPUs (AMD EPYC, Intel Xeon).", "ωB97X-D3(BJ) relaxations and vibrations, and single points in four functionals, in PySCF, 2 runs (17 to 19 atoms): 1,128 to 2,548 s each on 16 vCPUs (AMD EPYC).", "ωB97X-D3(BJ) relaxations and vibrations, and single points in four functionals, in PySCF (2 atoms): 8 s on 4 vCPUs (AMD EPYC).", "search for a reaction's path, with the learned potential OrbMol-v2, 3 runs (19 atoms): 499 to 1,046 s each on 16 vCPUs (AMD EPYC, Intel Xeon).", "ωB97X-D3(BJ) single points along a path, in PySCF (19 atoms): 821 s on 8 vCPUs (AMD EPYC).", "ωB97X-D3(BJ) saddle search and vibrations, and single points in four functionals, in PySCF (19 atoms): 14,558 s on 8 vCPUs (AMD EPYC).", "CCSD(T) in a triple-zeta basis, and MP2 in that and a quadruple-zeta one, in PySCF, 2 runs (17 to 19 atoms): 3,832 to 21,316 s each on 32 vCPUs (AMD EPYC).", "CCSD(T) in a triple-zeta basis, and MP2 in that and a quadruple-zeta one, in PySCF (2 atoms): 4 s on 4 vCPUs (AMD EPYC)."]}